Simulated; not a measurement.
{"series": "Diffusion of Ru in place of Ti, with one Ti vacancy, along grain boundaries of TiN (rock salt)", "what_changes": "the boundary", "about": "These values are gathered from the members' own records, and the series may have further members that aren't given here. A pair of members is compared in the methods that have both. The methods disagree on it if two put it in opposite orders, each by more than any stated margin, and it's otherwise too close to tell if one is within that margin. Signs are counted likewise. A percentage is null where the mean size is within the margin. Agreement between methods doesn't show that they're right.", "quantities": [{"quantity": "migration barrier in the easiest direction, in eV", "methods_and_checks": ["r²SCAN forms and saddles in the DFT code, from a learned potential's search, with the other methods as single points on those structures, scaled to their own lattices. They're at 0 K, with one defect in a small periodic cell. Each migration barrier counts from the lowest state in its own cell, so a boundary that binds the mover can have a higher one than the crystal and still carry more. A migration barrier leaves out the cost of forming the defect. No antisites were sought. Too few measurements could be compared to pass or fail our migration barriers in conducting compounds. The mean error of r²SCAN was 1.56 eV for 3 loosely measured activation energies of guests in films of TiN (205% of their size, with all of ours too high). Such measurements disagree widely, and a film may have open gaps between its grains."], "members": [{"member": "Σ3 (111)[1-10] symmetric tilt boundary", "r²SCAN": 3.03, "PBEsol": 3.21, "RPBE": 2.81}, {"member": "Σ5 (210)[001] symmetric tilt boundary", "r²SCAN": 2.95, "PBEsol": 3.09, "RPBE": 2.76}, {"member": "Σ5 (310)[001] symmetric tilt boundary", "r²SCAN": 3.0, "PBEsol": 3.19, "RPBE": 2.83}, {"member": "Σ13 (510)[001] symmetric tilt boundary", "note": "For Ru in place of Ti, with one Ti vacancy, at the boundary: the final single point at its highest point along [001] is magnetic, which lowers it by 0.07 eV in r²SCAN, and it wasn't relaxed in that state.", "r²SCAN": 2.69, "PBEsol": 2.84, "RPBE": 2.76}, {"member": "Σ3 (112)[1-10] symmetric tilt boundary", "r²SCAN": 2.63, "PBEsol": 2.7, "RPBE": 2.19}], "agreement": {"margin": 0.05, "all methods": {"on_each_member's_sign": {"agree": 5, "disagree": 0}, "on_each_pair's_order": {"agree": 5, "disagree": 0, "too_close_to_tell": 5}}, "PBEsol against r²SCAN": {"on_each_member's_sign": {"agree": 5, "disagree": 0}, "on_each_pair's_order": {"agree": 8, "disagree": 0, "too_close_to_tell": 2}, "mean_difference": 0.146, "mean_absolute_difference_as_percent_of_the_mean_size": 5.1, "mean_absolute_difference_in_changes_between_members_as_percent_of_their_mean_size": 25.2}, "RPBE against r²SCAN": {"on_each_member's_sign": {"agree": 5, "disagree": 0}, "on_each_pair's_order": {"agree": 5, "disagree": 0, "too_close_to_tell": 5}, "mean_difference": -0.19, "mean_absolute_difference_as_percent_of_the_mean_size": 7.6, "mean_absolute_difference_in_changes_between_members_as_percent_of_their_mean_size": 96.4}}}, {"quantity": "segregation energy of the lowest state, in eV (negative where it's bound)", "methods_and_checks": ["r²SCAN forms and saddles in the DFT code, from a learned potential's search, with the other methods as single points on those structures, scaled to their own lattices. They're at 0 K, with one defect in a small periodic cell. Each migration barrier counts from the lowest state in its own cell, so a boundary that binds the mover can have a higher one than the crystal and still carry more. A migration barrier leaves out the cost of forming the defect. No antisites were sought. Too few measurements could be compared to pass or fail our migration barriers in conducting compounds. The mean error of r²SCAN was 1.56 eV for 3 loosely measured activation energies of guests in films of TiN (205% of their size, with all of ours too high). Such measurements disagree widely, and a film may have open gaps between its grains."], "members": [{"member": "Σ3 (111)[1-10] symmetric tilt boundary", "r²SCAN": 0.22, "PBEsol": 0.23, "RPBE": 0.08}, {"member": "Σ5 (210)[001] symmetric tilt boundary", "r²SCAN": -1.35, "PBEsol": -1.4, "RPBE": -1.36}, {"member": "Σ5 (310)[001] symmetric tilt boundary", "r²SCAN": -1.86, "PBEsol": -1.75, "RPBE": -1.84}, {"member": "Σ13 (510)[001] symmetric tilt boundary", "note": "For Ru in place of Ti, with one Ti vacancy, at the boundary: the final single point at its highest point along [001] is magnetic, which lowers it by 0.07 eV in r²SCAN, and it wasn't relaxed in that state.", "r²SCAN": -1.21, "PBEsol": -1.1, "RPBE": -1.14}, {"member": "Σ3 (112)[1-10] symmetric tilt boundary", "r²SCAN": -2.2, "PBEsol": -2.25, "RPBE": -2.01}], "agreement": {"margin": 0.05, "all methods": {"on_each_member's_sign": {"agree": 5, "disagree": 0}, "on_each_pair's_order": {"agree": 10, "disagree": 0}}, "PBEsol against r²SCAN": {"on_each_member's_sign": {"agree": 5, "disagree": 0}, "on_each_pair's_order": {"agree": 10, "disagree": 0}, "mean_difference": 0.026, "mean_absolute_difference_as_percent_of_the_mean_size": 4.8, "mean_absolute_difference_in_changes_between_members_as_percent_of_their_mean_size": 8.7}, "RPBE against r²SCAN": {"on_each_member's_sign": {"agree": 5, "disagree": 0}, "on_each_pair's_order": {"agree": 10, "disagree": 0}, "mean_difference": 0.026, "mean_absolute_difference_as_percent_of_the_mean_size": 6.3, "mean_absolute_difference_in_changes_between_members_as_percent_of_their_mean_size": 13.5}}}, {"quantity": "migration barrier in the easiest direction less the perfect crystal's, in eV", "methods_and_checks": ["r²SCAN forms and saddles in the DFT code, from a learned potential's search, with the other methods as single points on those structures, scaled to their own lattices. They're at 0 K, with one defect in a small periodic cell. Each migration barrier counts from the lowest state in its own cell, so a boundary that binds the mover can have a higher one than the crystal and still carry more. A migration barrier leaves out the cost of forming the defect. No antisites were sought. Too few measurements could be compared to pass or fail our migration barriers in conducting compounds. The mean error of r²SCAN was 1.56 eV for 3 loosely measured activation energies of guests in films of TiN (205% of their size, with all of ours too high). Such measurements disagree widely, and a film may have open gaps between its grains."], "members": [{"member": "Σ3 (111)[1-10] symmetric tilt boundary", "r²SCAN": -0.61, "PBEsol": -0.51, "RPBE": -0.46}, {"member": "Σ5 (210)[001] symmetric tilt boundary", "r²SCAN": -0.69, "PBEsol": -0.64, "RPBE": -0.51}, {"member": "Σ5 (310)[001] symmetric tilt boundary", "r²SCAN": -0.63, "PBEsol": -0.54, "RPBE": -0.44}, {"member": "Σ13 (510)[001] symmetric tilt boundary", "note": "For Ru in place of Ti, with one Ti vacancy, at the boundary: the final single point at its highest point along [001] is magnetic, which lowers it by 0.07 eV in r²SCAN, and it wasn't relaxed in that state.", "r²SCAN": -0.95, "PBEsol": -0.89, "RPBE": -0.52}, {"member": "Σ3 (112)[1-10] symmetric tilt boundary", "r²SCAN": -1.01, "PBEsol": -1.03, "RPBE": -1.08}], "agreement": {"margin": 0.05, "all methods": {"on_each_member's_sign": {"agree": 5, "disagree": 0}, "on_each_pair's_order": {"agree": 7, "disagree": 0, "too_close_to_tell": 3}}, "PBEsol against r²SCAN": {"on_each_member's_sign": {"agree": 5, "disagree": 0}, "on_each_pair's_order": {"agree": 9, "disagree": 0, "too_close_to_tell": 1}, "mean_difference": 0.056, "mean_absolute_difference_as_percent_of_the_mean_size": 8.2, "mean_absolute_difference_in_changes_between_members_as_percent_of_their_mean_size": 25.0}, "RPBE against r²SCAN": {"on_each_member's_sign": {"agree": 5, "disagree": 0}, "on_each_pair's_order": {"agree": 7, "disagree": 0, "too_close_to_tell": 3}, "mean_difference": 0.176, "mean_absolute_difference_as_percent_of_the_mean_size": 26.2, "mean_absolute_difference_in_changes_between_members_as_percent_of_their_mean_size": 92.9}}}, {"quantity": "activation energy of that mover's dilute flux in the easiest direction less the perfect crystal's, in eV (with the segregation energy counted)", "methods_and_checks": ["r²SCAN forms and saddles in the DFT code, from a learned potential's search, with the other methods as single points on those structures, scaled to their own lattices. They're at 0 K, with one defect in a small periodic cell. Each migration barrier counts from the lowest state in its own cell, so a boundary that binds the mover can have a higher one than the crystal and still carry more. A migration barrier leaves out the cost of forming the defect. No antisites were sought. Too few measurements could be compared to pass or fail our migration barriers in conducting compounds. The mean error of r²SCAN was 1.56 eV for 3 loosely measured activation energies of guests in films of TiN (205% of their size, with all of ours too high). Such measurements disagree widely, and a film may have open gaps between its grains."], "members": [{"member": "Σ3 (111)[1-10] symmetric tilt boundary", "r²SCAN": -0.39, "PBEsol": -0.29, "RPBE": -0.38}, {"member": "Σ5 (210)[001] symmetric tilt boundary", "r²SCAN": -2.04, "PBEsol": -2.04, "RPBE": -1.88}, {"member": "Σ5 (310)[001] symmetric tilt boundary", "r²SCAN": -2.49, "PBEsol": -2.29, "RPBE": -2.29}, {"member": "Σ13 (510)[001] symmetric tilt boundary", "note": "For Ru in place of Ti, with one Ti vacancy, at the boundary: the final single point at its highest point along [001] is magnetic, which lowers it by 0.07 eV in r²SCAN, and it wasn't relaxed in that state.", "r²SCAN": -2.15, "PBEsol": -1.99, "RPBE": -1.66}, {"member": "Σ3 (112)[1-10] symmetric tilt boundary", "r²SCAN": -3.21, "PBEsol": -3.28, "RPBE": -3.09}], "agreement": {"margin": 0.05, "all methods": {"on_each_member's_sign": {"agree": 5, "disagree": 0}, "on_each_pair's_order": {"agree": 9, "disagree": 1}}, "PBEsol against r²SCAN": {"on_each_member's_sign": {"agree": 5, "disagree": 0}, "on_each_pair's_order": {"agree": 9, "disagree": 0, "too_close_to_tell": 1}, "mean_difference": 0.078, "mean_absolute_difference_as_percent_of_the_mean_size": 5.2, "mean_absolute_difference_in_changes_between_members_as_percent_of_their_mean_size": 11.5}, "RPBE against r²SCAN": {"on_each_member's_sign": {"agree": 5, "disagree": 0}, "on_each_pair's_order": {"agree": 9, "disagree": 1}, "mean_difference": 0.196, "mean_absolute_difference_as_percent_of_the_mean_size": 9.5, "mean_absolute_difference_in_changes_between_members_as_percent_of_their_mean_size": 17.1}}}]}